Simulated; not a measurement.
{"material": "amorphous Al₄₉Si₄₀Sr₁₁ oxynitride with 6% N", "family": "silicate, aluminate and oxynitride glasses", "design": {"Al": 49, "Mg": 0, "Sr": 11, "La": 0, "Y": 0, "Sc": 0, "Ta": 0, "Ti": 0, "nitrogen": 6}, "nominal_atomic_percent": {"Al": 18.87, "Si": 15.4, "Sr": 4.24, "O": 57.81, "N": 3.69}, "method": "One small cell of this glass, which a learned potential quenched from the melt. r²SCAN in the DFT code relaxed the atoms without spin, in a cell whose volume the potential had set, and HSE06 was run on the result. A gap lies between a cell's highest filled and lowest empty levels at Γ, so tail and defect states count. The formation energy is from the elements' crystals and O₂ and N₂ molecules, with no correction. The quench is many orders of magnitude faster than any real melt's, and the glass has no hydrogen or pores, so a deposited film may be denser or lighter. This composition may crystallise, unmix or lose nitrogen when it is really melted.", "check_against_measurements": "None of these values has been checked against measurements.", "atoms_in_the_cell": {"Al": 15, "N": 3, "O": 46, "Si": 12, "Sr": 4}, "shows_crystalline_order": false, "formation_energy_ev_per_atom": -2.973, "r2scan_gap_ev": 3.896, "hse06_gap_ev": 4.838, "relaxation": {"converged": true, "steps": 7, "energy_change_ev": -0.094, "largest_force_left_ev_per_angstrom": 0.027}, "structure_from_the_learned_potential": {"cubic_cell_side_angstrom": 10.248, "positions_angstrom": {"Al": [[5.36, 7.873, 2.464], [0.873, 2.049, 3.334], [4.369, 8.075, 8.363], [10.011, 8.602, 7.4], [7.105, 10.07, 6.929], [6.292, 5.88, 8.472], [3.432, 3.035, 9.415], [4.835, 0.797, 1.577], [2.305, 4.645, 4.523], [3.119, 6.143, 0.354], [2.809, 9.566, 3.175], [0.501, 7.494, 4.377], [4.544, 3.633, 6.574], [10.224, 3.491, 5.9], [2.096, 9.969, 9.336]], "N": [[8.146, 3.038, 1.009], [3.928, 4.474, 0.195], [4.277, 2.315, 7.828]], "O": [[8.422, 9.208, 7.665], [10.119, 7.064, 8.268], [5.924, 9.23, 5.983], [9.028, 0.772, 1.227], [9.107, 7.132, 3.781], [3.409, 4.268, 3.269], [6.266, 0.371, 8.426], [10.101, 4.829, 7.02], [7.801, 5.918, 7.569], [1.391, 8.397, 3.005], [0.596, 2.635, 1.72], [4.052, 7.641, 6.685], [9.855, 1.29, 4.343], [5.373, 3.487, 4.934], [1.67, 9.264, 0.617], [1.646, 6.592, 1.134], [2.061, 1.49, 9.275], [3.491, 9.254, 4.758], [5.43, 4.958, 7.314], [7.087, 7.934, 2.041], [9.606, 7.97, 1.305], [1.513, 6.158, 4.733], [4.423, 1.489, 10.234], [8.595, 3.389, 5.222], [1.042, 9.56, 8.069], [7.485, 1.763, 3.371], [1.01, 3.444, 4.45], [5.822, 4.284, 2.41], [3.826, 9.793, 8.674], [2.09, 0.845, 3.43], [5.265, 7.42, 4.17], [4.309, 9.369, 2.133], [0.629, 2.266, 6.999], [5.917, 7.524, 8.93], [6.527, 0.586, 1.251], [3.008, 4.266, 6.062], [9.107, 4.991, 9.592], [3.174, 7.154, 9.203], [0.365, 8.505, 5.763], [4.695, 6.56, 1.427], [9.907, 2.316, 9.401], [7.691, 1.059, 5.928], [8.353, 5.642, 1.812], [1.889, 3.87, 8.819], [4.644, 1.94, 2.82], [6.575, 5.107, 10.23]], "Si": [[4.794, 0.975, 8.666], [5.231, 4.996, 1.065], [1.012, 8.029, 1.404], [7.652, 1.575, 1.796], [9.294, 5.694, 8.121], [8.521, 7.19, 2.29], [9.674, 2.234, 0.728], [4.762, 3.413, 3.411], [8.369, 1.828, 4.736], [8.106, 4.657, 0.565], [4.71, 8.382, 5.391], [1.013, 2.541, 8.55]], "Sr": [[1.734, 0.353, 5.94], [2.096, 6.094, 7.282], [7.702, 9.17, 10.006], [7.053, 5.361, 5.184]]}}, "structure_relaxed_by_dft": {"cubic_cell_side_angstrom": 10.248, "positions_angstrom": {"Al": [[5.36, 7.85, 2.479], [0.883, 2.068, 3.318], [4.346, 8.061, 8.369], [10.006, 8.584, 7.416], [7.105, 10.04, 6.912], [6.272, 5.888, 8.473], [3.404, 3.025, 9.403], [4.861, 0.795, 1.582], [2.311, 4.642, 4.505], [3.087, 6.127, 0.344], [2.819, 9.587, 3.196], [0.521, 7.495, 4.38], [4.538, 3.636, 6.572], [10.217, 3.501, 5.901], [2.085, 9.985, 9.317]], "N": [[8.173, 3.042, 1.022], [3.921, 4.47, 0.183], [4.299, 2.332, 7.848]], "O": [[8.402, 9.158, 7.662], [10.135, 7.054, 8.307], [5.922, 9.195, 5.976], [9.056, 0.796, 1.242], [9.119, 7.149, 3.785], [3.407, 4.229, 3.254], [6.264, 0.346, 8.414], [10.074, 4.843, 7.016], [7.795, 5.971, 7.603], [1.391, 8.429, 3.012], [0.637, 2.647, 1.687], [4.044, 7.606, 6.687], [9.87, 1.279, 4.316], [5.379, 3.5, 4.934], [1.67, 9.28, 0.606], [1.646, 6.604, 1.171], [2.054, 1.517, 9.288], [3.47, 9.247, 4.781], [5.439, 4.965, 7.297], [7.089, 7.917, 2.056], [9.613, 7.985, 1.306], [1.538, 6.164, 4.713], [4.417, 1.449, 10.242], [8.591, 3.372, 5.221], [1.006, 9.595, 8.069], [7.49, 1.755, 3.374], [0.998, 3.453, 4.447], [5.822, 4.301, 2.404], [3.808, 9.79, 8.648], [2.121, 0.875, 3.409], [5.236, 7.394, 4.176], [4.326, 9.371, 2.154], [0.638, 2.28, 6.995], [5.895, 7.526, 8.946], [6.55, 0.587, 1.233], [3.01, 4.272, 6.049], [9.103, 4.987, 9.604], [3.138, 7.146, 9.2], [0.374, 8.465, 5.788], [4.684, 6.556, 1.421], [9.896, 2.318, 9.382], [7.725, 1.03, 5.924], [8.387, 5.655, 1.81], [1.877, 3.89, 8.802], [4.689, 1.94, 2.823], [6.569, 5.109, 10.243]], "Si": [[4.798, 0.97, 8.663], [5.212, 4.999, 1.063], [1.023, 8.052, 1.415], [7.677, 1.573, 1.8], [9.287, 5.7, 8.136], [8.537, 7.2, 2.293], [9.696, 2.244, 0.72], [4.782, 3.418, 3.415], [8.387, 1.811, 4.733], [8.099, 4.657, 0.578], [4.69, 8.364, 5.4], [1.009, 2.558, 8.542]], "Sr": [[1.666, 0.357, 5.908], [2.084, 6.102, 7.246], [7.691, 9.155, 9.971], [7.034, 5.352, 5.253]]}}, "run_times": ["a learned potential's quench at 7 K/ps in LAMMPS, 4 melts to a run, 4 runs (397 to 400 atoms): 3,879 to 4,170 s each on 4 vCPUs (AMD EPYC).", "a learned potential's quench of 6 small cells in LAMMPS (78 atoms): 204 s on 4 vCPUs (AMD EPYC).", "r²SCAN relaxation, 6 runs (78 to 81 atoms): 41 to 114 s each on 16 vCPUs (AMD EPYC, Intel Xeon).", "r²SCAN single point, 6 runs (78 to 81 atoms): 5 to 19 s each on 16 vCPUs (AMD EPYC, Intel Xeon).", "HSE06 single point, 6 runs (78 to 81 atoms): 17 to 44 s each on 16 vCPUs (AMD EPYC, Intel Xeon)."]}